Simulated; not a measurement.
{"formula": "Ga2SbSe4", "space_group": "P4/nnc", "property": "Bader charges", "method": {"name": "r²SCAN+rVV10, with Bader's analysis of the density", "program": "our DFT code", "known_error": "In our tests on over 100 crystals, our DFT code's and VASP's mean charges of an element differed by 0.01 e in the median, and by about 0.3 e at most, in perchlorates, where our DFT code's match a calculation with all the electrons."}, "notes": ["A Bader charge is not an oxidation state: in a salt it's usually smaller, and in an alloy it also counts how the atoms share the space.", "Our own script averages the atoms' charges, and gives any maximum of the density on a bond between two like atoms of a non-metal or metalloid to those atoms.", "The values leave out spin–orbit coupling.", "The remaining notes are on the crystal's structure and ground state.", "The gap in r²SCAN+rVV10 is typically 20 to 30% too narrow, by our tests."], "structure": {"origin_choice": 2, "cell": {"a": 7.666, "c": 12.523}, "sites": [["Ga", "4c", 0.25, 0.75, 0.75], ["Ga", "4d", 0.25, 0.75, 0], ["Sb", "4e", 0.25, 0.25, 0.128], ["Se", "16k", 0.0746, 0.585, 0.126]], "relaxed_in": "r²SCAN+rVV10", "starting_structure": "a guess, made by putting other elements into another crystal's structure, and relaxing or resizing it with learned potentials"}, "values": {"mean_charges_e": {"Ga": 1.07, "Sb": 0.75, "Se": -0.72}, "mean_basin_volumes_Å3": {"Ga": 13.7, "Sb": 28.0, "Se": 31.7}}, "ground_state": {"method": "r²SCAN+rVV10", "program": "our DFT code", "energy_above_hull_meV_per_atom": 0, "magnetic_order": "none"}, "run_times": {"this_property": ["Our DFT code, r²SCAN+rVV10 single point with Bader charges (28 atoms, 75 k-points): 24 s on 16 vCPUs (AMD EPYC)."]}}